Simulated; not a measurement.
{"formula": "BiU2O2", "space_group": "I4/mmm", "property": "orbital make-up of the electronic states", "method": {"name": "r²SCAN, with Löwdin's projections of the states", "program": "our DFT code", "known_error": "In our tests on 61 crystals, our DFT code and VASP agreed within 0.05 eV on a centre and 1 point on a share nine times in ten, but another choice of orbitals often changes a share by 10 to 60% of itself, and typically moves a centre by 0.1 eV, or by 0.3 for an early metal's d and 0.7 for a metal's p."}, "notes": ["Our DFT code projects the states on free atoms' orbitals, made orthogonal by Löwdin's method, and our own script averages over energy, so counts and shares are approximate.", "A shell's centre is the mean energy of the middle 80% of its filled states, over all its element's atoms, and its marks are the means around their 10% and 90% points. Its count includes its share of the bonds, so a formally empty shell has one too.", "What a shell has below the lowest energy that is counted, as in the 2s bands of N, O and F, is left out, so its count can be short.", "Energies are from the Fermi level, and states are counted down to −12 eV, or −17 for Bi 6s. A shell may have gaps between its marks, so its centre is a mean and needn't be a level. Weight in a distant band can pull a mark far out, and the centre too.", "In reality the 5f states of U are much changed by spin–orbit coupling and by correlation, which are left out, so their figures are only a rough guide.", "Densities of states are of both spins, and are converged to about 5%, except beside narrow peaks and in dips. Those at the Fermi level are averaged over about 0.1 eV, so beside a steep edge they take in its tail.", "The rest of the states lies in shells that aren't named, such as most elements' outer s, or in no orbital, as between the atoms. Most metals' empty p shells aren't projected on, so their neighbours' counts and shares take in part of that weight.", "The d shell of U is wide enough to take in part of the neighbours' states, so its weight in the filled states and at the Fermi level can be too high.", "These states are calculated without spin–orbit coupling, which would split Bi 6p.", "The remaining notes are on the crystal's structure and ground state.", "A partly filled 5f shell has several states in r²SCAN, and a calculation can end in one that is up to 0.1 eV per atom above the lowest, with another gap and another ranking of the magnetic orders. In our tests, r²SCAN's volumes for metals with moments on uranium ran from 4% too small to 7% too large.", "Spin–orbit coupling, which is left out, splits the 5f bands of uranium, and DFT can miss strong correlation in them, so the real states at the Fermi level may be quite different.", "Without a U, r²SCAN can turn an insulating oxide or halide with moments into a metal.", "r²SCAN can give a metal moments that are too large, or that the real one lacks, and can choose the wrong order."], "caution": "The crystal's structure or ground state is in some doubt; see the notes after the results.", "values": {"filled_shells": {"Bi 6s": {"electrons_per_atom": 1.6, "centre_eV": -10.79, "lower_mark_eV": -11.2, "upper_mark_eV": -9.2}, "Bi 6p": {"electrons_per_atom": 3.5, "centre_eV": -2.25, "lower_mark_eV": -3.5, "upper_mark_eV": -0.8}, "U 6d": {"electrons_per_atom": 1.7, "centre_eV": -4.64, "lower_mark_eV": -8.4, "upper_mark_eV": -0.9}, "U 5f": {"electrons_per_atom": 3.0, "centre_eV": -0.79, "lower_mark_eV": -4.1, "upper_mark_eV": -0.2}, "O 2p": {"electrons_per_atom": 4.6, "centre_eV": -5.96, "lower_mark_eV": -6.7, "upper_mark_eV": -4.8}}, "states_at_the_fermi_level_per_eV_per_atom": 0.68, "mean_states_per_eV_per_atom_in_ranges_from_the_fermi_level": {"−1.5 to 0 eV": 0.84, "−0.3 to 0 eV": 0.87, "0 to 0.3 eV": 0.54, "0 to 1.5 eV": 1.2}, "shares_at_the_fermi_level_percent": {"U 5f": 78, "Bi 6p": 8, "U 6d": 7, "O 2p": 4, "Bi 6s": 1, "the rest": 1}, "states_at_the_fermi_level_per_eV_per_atom_of_its_element": {"Bi 6s": 0.033, "Bi 6p": 0.28, "U 6d": 0.12, "U 5f": 1.33, "O 2p": 0.067}}, "structure": {"cell": {"a": 3.993, "c": 12.815}, "sites": [["Bi", "2a", 0, 0, 0], ["U", "4e", 0, 0, 0.3459], ["O", "4d", 0, 0.5, 0.25]], "relaxed_in": "r²SCAN", "starting_structure": "a guess, made by putting other elements into another crystal's structure, and relaxing or resizing it with learned potentials"}, "ground_state": {"method": "r²SCAN", "program": "our DFT code", "energy_above_hull_meV_per_atom": null, "magnetic_order": "ferromagnetic"}, "notes_on_the_results": {"notes": ["Within 1.5 eV of the Fermi level the density of states, per eV and atom and averaged over about 0.1 eV, is highest (3.77) at the upper end of that range. Within 1.5 eV of the Fermi level it is lowest (0.095) at +0.50 eV.", "The remaining notes are on the crystal's structure and ground state.", "The ground state's moments on uranium are the spins alone, without the orbital moments that spin–orbit coupling brings. The real moments on uranium, and their order, may be quite different, and in many such metals they vanish.", "An order of the f orbitals strains the crystal by up to 0.4% and shifts atoms by up to 0.02 Å, which is averaged out in the structure that is given.", "The f electrons can settle in several states here, and a plain start needn't reach the lowest. So after a first relaxation and search of the magnetic orders, our DFT code searched for it, on coarse settings and with no symmetry imposed. The r²SCAN structure and order were then found again, starting from that search's orbitals, which may have less symmetry than the structure that is given. A lower state may still exist, as in a larger cell. The crystal isn't compared with competing phases, since their orbitals weren't searched in that way. The ground state wasn't run with spin–orbit coupling, since such a run can't be started from chosen orbitals here."]}, "run_times": {"this_property": ["Our DFT code, r²SCAN single point with density of states (5 atoms, 486 k-points, 2,890-point k-mesh for the density of states, spin-polarised): 12 min on 4 vCPUs (Intel Xeon)."]}}